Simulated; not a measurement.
{"property": "local vibrational modes of a defect", "host": "α-quartz SiO₂", "formula": "SiO2", "defect": "C on a site of Si paired with F on a site of O", "symbol": "C_Si–F_O", "charge": "0", "space_group_of_the_host": "P3_221", "series": ["Local modes of C on a site of Si paired with another defect, in α-quartz SiO₂", "Local modes of C_Si–F_O in α-quartz SiO₂, by charge", "Local modes of C_Si–F_O(0) across hosts"], "method": "Every value is calculated by DFT, and not measured, in the plane-wave PAW program VASP 6.6.1, and is in the meta-GGA r²SCAN unless it's under another method's name. The cell has 72 sites, on the lattice of r²SCAN in our DFT code, with one mean-value k-point, a cutoff of 500 eV and the PAW files C_GW_new, F_GW_new, O_GW_new and Si. Each run began with a rough one in PBEsol. The form and spin that it starts from were the lowest at this charge in HSE06, in a search of many sites, shapes and spins in our DFT code, on an earlier build, in which this charge is stable for some Fermi levels. That leaves out states whose carrier spreads into the host's bands. Such a search misses a lower form in about 4% of cases. r²SCAN relaxed that start, and moved each light atom (C#1 and F#2) by ±0.02 Å along three axes. The other force constants began as the perfect supercell's in r²SCAN, with guessed springs for new bonds. Those that a local mode needs were then calculated, by further moves along it, until at least 95% of it lay along calculated moves. That analysis is by our own code. To compare methods, the screened hybrid HSE06 and the GGAs PBEsol and RPBE were each set to relax the defect in that cell, and to move it there along the highest of those modes, up to three (only the highest of a degenerate set), allowing for a small change in their shape. All keep that one lattice. Each method's own would change its values. There is no dispersion term, spin–orbit coupling, temperature or zero-point expansion of the lattice.", "lab_check": "For modes of heavier atoms, r²SCAN passed a check against 45 measured lines in semiconductors, with none in an oxide. It found no mode for one. Its harmonic values of the rest were 2.0% off on average and 9% at worst, and its changes between defects in one host were 8% off, with the right sign in 269 of the 270 that were over 3%. HSE06 was about 2% off, and PBEsol and RPBE 3 to 4% too low. Over both H and heavier atoms, 45 isotope shifts were 4.6% off. Most of the measured lines were read in abstracts, reviews and tables, and no mode in a gap of the host's bands was among them.", "known_error": "In 95 defects in oxides, nitrides and other crystals with wide gaps, a cell of about twice this size changed local modes by 0.5% on average and 2.6% at most, but for one that relaxed otherwise. A 2×2×2 k-mesh changed those of about 120 defects by 0.2% on average and 3% at most. Harder PAW files at 950 eV changed 115 defects' modes by 0.5% on average and 7% at most. Moving every atom changed three defects' by at most 0.2%. A mode near a band's edge can count as local in one cell and not in another, and one can be missed if it's weakly localised, above all in a gap, or if it lies mostly on a displaced neighbour. Under 1,000 cm⁻¹ HSE06's values, which come from its forces, are now and then rough. ", "definitions": "A local mode here lies outside the perfect crystal's phonon bands (over 1% above their top, or in a gap and 2.5% clear of them), and has at least 30% of its kinetic energy on the light atoms and their neighbours. The defect's other atoms may have modes of their own, which are given apart, and only where they were calculated and lie over 2% above the bands. The point group is that of the atoms within about 3 Å of the defect, to 0.05 Å. Modes that it makes degenerate are given as one, at their mean, since the cell's shape and its k-points can split them, and can lower the point group too. Wavenumbers are harmonic unless they're called anharmonic, and are for each element's commonest isotope. Whether a mode shows in infrared absorption or Raman scattering isn't calculated. A light atom's force constants and own wavenumbers are with every other atom held, along its three principal axes, and aren't lines of a spectrum. Its quartiles are those of the wavenumbers among which its kinetic energy along that axis is shared once all atoms move. Inside the host's bands these are rough, since they rest mostly on the perfect crystal's force constants, and are no sharp lines. A small v is a vacancy.", "structure_in_r²SCAN": {"shape": "One C lies between the sites, with 3 O at 1.35 to 1.38 Å. One F lies on a 2-fold site of O, with 1 Si at 1.58 Å. A 4-fold site of Si is empty, 1.02 Å from the C and 1.83 Å from the F. Those two atoms are 2.85 Å apart.", "point_group": "C1", "atoms_Å": {"C#1": "0.000 0.000 0.000", "F#2": "2.514 0.683 1.146", "O#3": "0.977 -0.673 -0.637", "O#4": "-0.165 -0.357 1.315", "O#5": "0.105 1.361 -0.173", "Si#6": "3.396 0.042 2.285", "Si#7": "1.810 -1.898 -1.262", "Si#8": "-0.665 2.221 -1.336", "Si#9": "-1.531 -0.011 2.167"}, "largest_force_left_eV/Å": 0.008}, "electrons_in_r²SCAN": {"net_spin_μB": 1, "moments_in_the_atoms'_spheres_μB": {"C#1": 0.45, "O#3": 0.07, "O#4": 0.07, "O#5": 0.07}, "least_gap_within_one_spin_at_the_k_point_eV": 3.83, "energies_of_other_net_spins_above_it_unrelaxed_eV": {"3 μB": 7.16}}, "top_of_the_host's_phonon_bands_in_r²SCAN": "1226 cm⁻¹, from the force constants of a perfect cell of 144 sites. Those lack the long-range field of the longest longitudinal optical waves, which may lie higher, or in a gap. Without that field a gap among the optical bands can also close, and a mode in it then isn't listed.", "local_modes": [{"r²SCAN_wavenumber_cm⁻¹": 1305, "degeneracy": 1, "lies": "6% above the host's phonon bands", "motion": "It mainly stretches O#3–C#1.", "shares_of_its_kinetic_energy": {"O#3": 0.48, "C#1": 0.31}, "moves_for_a_longest_of_1": {"C#1": "-0.68 0.41 0.48", "O#3": "0.66 -0.60 -0.44", "O#5": "-0.03 0.09 -0.09", "Si#7": "-0.06 0.10 0.06", "Si#8": "0.03 -0.05 0.07", "Si#9": "0.07 -0.01 -0.08"}, "changes_of_bonds_with_those_moves": {"C#1–O#3": 1.92, "C#1–O#4": -0.41, "C#1–O#5": -0.2}, "direction_of_C#1's_move": "59° from the c axis", "isotopes_in_r²SCAN": [{"change": "¹³C in place of ¹²C at C#1", "wavenumber_cm⁻¹": 1290, "shift_cm⁻¹": -14.8}, {"change": "¹⁸O in place of ¹⁶O at O#3", "wavenumber_cm⁻¹": 1273, "shift_cm⁻¹": -32.0}], "by_method_cm⁻¹": {"r²SCAN": 1305, "HSE06": 1347, "PBEsol": 1295, "RPBE": 1263, "r²SCAN on a shifted 2×2×2 k-mesh": 1308}, "methods'_range_as_%_of_their_mean": 6.4}, {"r²SCAN_wavenumber_cm⁻¹": 942, "degeneracy": 1, "lies": "in the gap between the host's phonon bands, from 861 to 1062 cm⁻¹", "motion": "It mainly stretches Si#6–F#2.", "shares_of_its_kinetic_energy": {"F#2": 0.47, "Si#6": 0.42}, "moves_for_a_longest_of_1": {"C#1": "-0.12 -0.12 -0.10", "F#2": "-0.57 0.40 -0.72", "O#3": "0.06 0.00 0.00", "O#4": "0.04 0.02 0.05", "O#5": "0.09 0.02 0.10", "Si#6": "0.44 -0.31 0.56", "Si#8": "-0.04 0.03 -0.05"}, "changes_of_bonds_with_those_moves": {"C#1–O#5": 0.13, "F#2–Si#6": 1.77}, "direction_of_F#2's_move": "44° from the c axis", "isotopes_in_r²SCAN": [{"change": "³⁰Si in place of ²⁸Si at Si#6", "wavenumber_cm⁻¹": 929, "shift_cm⁻¹": -13.2}], "by_method_cm⁻¹": {"r²SCAN": 942, "HSE06": 956, "PBEsol": 924, "RPBE": 912, "r²SCAN on a shifted 2×2×2 k-mesh": 944}, "methods'_range_as_%_of_their_mean": 4.8}, {"r²SCAN_wavenumber_cm⁻¹": 911, "degeneracy": 1, "lies": "in the gap between the host's phonon bands, from 861 to 1062 cm⁻¹, but so near them that the longest longitudinal optical waves, which the cell lacks, may reach it", "shares_of_its_kinetic_energy": {"O#5": 0.38, "Si#8": 0.25, "C#1": 0.11, "Si#7": 0.07, "O#3": 0.06, "O#4": 0.06}, "moves_for_a_longest_of_1": {"C#1": "-0.11 0.60 0.11", "F#2": "-0.07 0.04 -0.09", "O#3": "-0.21 0.22 0.25", "O#4": "0.23 -0.30 -0.09", "O#5": "-0.47 0.44 -0.77", "Si#6": "0.05 -0.03 0.08", "Si#7": "0.18 -0.23 -0.13", "Si#8": "0.29 -0.33 0.43", "Si#9": "-0.11 0.06 0.02"}, "changes_of_bonds_with_those_moves": {"F#2–Si#6": 0.21}, "isotopes_in_r²SCAN": [{"change": "¹³C in place of ¹²C at C#1", "wavenumber_cm⁻¹": 907, "shift_cm⁻¹": -4.2}], "by_method_cm⁻¹": {"r²SCAN": 911, "HSE06": 922, "PBEsol": 890, "RPBE": 880, "r²SCAN on a shifted 2×2×2 k-mesh": 911}, "methods'_range_as_%_of_their_mean": 4.7}, {"r²SCAN_wavenumber_cm⁻¹": 886, "degeneracy": 1, "lies": "in the gap between the host's phonon bands, from 861 to 1062 cm⁻¹, but so near them that the longest longitudinal optical waves, which the cell lacks, may reach it", "shares_of_its_kinetic_energy": {"O#4": 0.36, "Si#9": 0.3, "C#1": 0.12, "Si#7": 0.06, "O#3": 0.05, "O#5": 0.03}, "moves_for_a_longest_of_1": {"C#1": "0.01 -0.21 -0.63", "O#3": "0.16 -0.36 0.00", "O#4": "0.89 -0.15 -0.42", "O#5": "-0.03 0.23 0.13", "Si#6": "-0.01 0.05 -0.01", "Si#7": "-0.16 0.22 0.12", "Si#9": "-0.55 0.11 0.40"}, "changes_of_bonds_with_those_moves": {"C#1–O#3": -0.12, "C#1–O#5": 0.34}, "isotopes_in_r²SCAN": [{"change": "¹³C in place of ¹²C at C#1", "no_value": "It then mixes with other modes, or no longer counts as local."}]}], "light_atoms_in_r²SCAN": [{"atom": "C#1", "neighbours_Å": {"O#3": 1.346, "O#4": 1.373, "O#5": 1.376}, "principal_axes": [{"axis": "-0.61 0.43 0.66", "force_constant_eV/Å²": 46.5, "own_wavenumber_cm⁻¹": 1026, "quartiles_cm⁻¹": [840, 1090, 1300]}, {"axis": "-0.06 0.81 -0.58", "force_constant_eV/Å²": 41.3, "own_wavenumber_cm⁻¹": 967, "quartiles_cm⁻¹": [610, 1070, 1160]}, {"axis": "0.79 0.39 0.47", "force_constant_eV/Å²": 24.6, "own_wavenumber_cm⁻¹": 746, "quartiles_cm⁻¹": [510, 830, 840]}]}, {"atom": "F#2", "neighbours_Å": {"Si#6": 1.577}, "principal_axes": [{"axis": "-0.58 0.38 -0.72", "force_constant_eV/Å²": 37.0, "own_wavenumber_cm⁻¹": 728, "quartiles_cm⁻¹": [350, 810, 940]}, {"axis": "0.81 0.28 -0.51", "force_constant_eV/Å²": 3.8, "own_wavenumber_cm⁻¹": 233, "quartiles_cm⁻¹": [120, 170, 260]}, {"axis": "0.00 0.88 0.47", "force_constant_eV/Å²": 3.62, "own_wavenumber_cm⁻¹": 228, "quartiles_cm⁻¹": [90, 180, 290]}]}], "bonds_by_method_Å": {"mean from C#1 to O#3, O#4 and O#5": {"r²SCAN": 1.365, "HSE06": 1.356, "PBEsol": 1.364, "RPBE": 1.377, "r²SCAN on a shifted 2×2×2 k-mesh": 1.365}, "F#2–Si#6": {"r²SCAN": 1.577, "HSE06": 1.572, "PBEsol": 1.585, "RPBE": 1.593, "r²SCAN on a shifted 2×2×2 k-mesh": 1.577}}, "host_crystal": {"primitive_cell_Å": ["4.9192 0.0000 0.0000", "-2.4596 4.2602 0.0000", "0.0000 0.0000 5.4160"], "supercell_matrices": {"72 sites": [[-1, -2, -1], [1, 2, -1], [2, 0, -1]]}}, "run_times": ["r²SCAN relaxation, force constants and local modes, in VASP, in the small cell (72 atoms): 4,290 s on 16 vCPUs (Intel Xeon).", "HSE06 relaxation and displacements, in VASP, in the small cell (72 atoms): 3,612 s on 32 vCPUs (AMD EPYC).", "PBEsol relaxation and displacements, in VASP, in the small cell (72 atoms): 578 s on 16 vCPUs (Intel Xeon).", "RPBE relaxation and displacements, in VASP, in the small cell (72 atoms): 1,152 s on 16 vCPUs (AMD EPYC).", "r²SCAN relaxation and displacements, in VASP, in the small cell, on a 2×2×2 k-mesh (72 atoms): 2,121 s on 16 vCPUs (Intel Xeon).", "r²SCAN single point at another spin, in VASP, in the small cell (72 atoms): 116 s on 16 vCPUs (Intel Xeon)."]}